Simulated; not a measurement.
{"formula": "Hf2AuGa3", "space_group": "Cm", "property": "Bader charges", "method": {"name": "r²SCAN, with Bader's analysis of the density", "program": "our DFT code", "known_error": "In our tests on over 100 crystals, our DFT code's and VASP's mean charges of an element differed by 0.01 e in the median, and by about 0.3 e at most, in perchlorates, where our DFT code's match a calculation with all the electrons."}, "notes": ["Sites are numbered by element in the order of the structure's list, and are given only where an element's atoms differ by 0.05 e or more.", "A Bader charge is not an oxidation state: in a salt it's usually smaller, and in an alloy it also counts how the atoms share the space.", "Our own script averages the atoms' charges, and gives any maximum of the density on a bond between two like atoms of a non-metal or metalloid to those atoms.", "Electrons between the atoms, as in an electride, count as an atom's unless the density has a maximum there.", "The values leave out spin–orbit coupling."], "values": {"mean_charges_e": {"Hf": 1.46, "Au": -1.5, "Ga": -0.48}, "charges_of_unlike_sites_e": {"Ga1": -0.6, "Ga2": -0.46, "Ga3": -0.37}, "mean_basin_volumes_Å3": {"Hf": 15.4, "Au": 23.1, "Ga": 17.0}}, "structure": {"cell": {"a": 10.115, "b": 4.107, "c": 6.583, "beta": 129.95}, "sites": [["Hf", "2a", 0, 0, 0], ["Hf", "2a", 0.1195, 0, 0.625], ["Au", "2a", 0.3957, 0, 0.214], ["Ga", "2a", 0.3993, 0, 0.6159], ["Ga", "2a", 0.7126, 0, 0.4268], ["Ga", "2a", 0.7124, 0, 0.013]], "relaxed_in": "r²SCAN", "starting_structure": "a guess, made by putting other elements into another crystal's structure, and relaxing or resizing it with learned potentials"}, "ground_state": {"method": "r²SCAN", "program": "our DFT code", "energy_above_hull_meV_per_atom": 30, "magnetic_order": "none"}, "run_times": {"this_property": ["Our DFT code, r²SCAN single point with Bader charges (6 atoms, 864 k-points): 71 s on 4 vCPUs (AMD EPYC)."]}}